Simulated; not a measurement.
{"film": "amorphous In–Ga–Zn oxide (In:Ga:Zn = 1:4:1)", "defect": "one H in an oxygen vacancy", "series": "Single H atoms in oxygen vacancies in amorphous In–Ga–Zn oxide (In:Ga:Zn = 1:4:1), from site to site", "method": "Plane-wave PAW DFT in our DFT code, at the one k-point (¼, ¼, ¼) and at the film's own fixed lattice. r²SCAN found the structures, with the middle of a smooth cutoff at 330 eV in the searches and then at 540 eV. HSE06, DD-PBE0 and HISS are single points at those structures, at 510 eV. DD-PBE0 has 1/ε∞ = 0.294 of exact exchange, by the film's calculated ε∞, and HISS is a double range-separated hybrid. An even number of electrons was relaxed without spin, and then tested for a lower magnetic state in r²SCAN, but in the hybrids only at saddles with a narrow gap. \"HSE06, relaxed\" is no single point, but has each structure converged again in HSE06. At each charge DFT relaxed starting structures about the site, and for a full shell that stayed there a learned potential proposed more. The lowest form at the site was taken, which needn't be the lowest in the cell. Where hops were searched, it then settled, step by step, into any lower minimum that it reaches with its electrons kept, either over less than 0.2 eV or, if that minimum is no hop away, by a way no higher than its lowest hop. Values are for the settled form unless they say otherwise. Only forms with the H on metal were searched, and a hydroxyl beside trapped electrons may lie lower. Further electrons count as the defect's if a metal within 4.2 Å of the H has a good share of them, so their trap may be a new bond beside it. Some starts at −1 moved metals or an O by 1 to 3 Å to make room for one, and how fast such a form arises is unknown. The learned potential followed up only the first round of those starts, and only where that gave a new or lower form. A hop moves an O or H by over 1.5 Å to another site, or changes what an H is bonded to. It keeps any trapped electrons at every minimum and saddle on its way, and in r²SCAN has a barrier back of at least 0.15 eV. Its barrier is r²SCAN's highest saddle over the start, with no zero-point energy or correction for images. Where it has several, those within 0.1 eV of that one were tested too, and some lower ones, as where its prefactor is large. Its rate adds the waiting time over any of them that lengthens the wait by a quarter or more in some method. An untested one may still be the slowest. A rate is along that one way, and counts no time in any minimum but the start. A hop's end may fall further. A single hop may be undone, so these aren't the activation energies of diffusion. Climbing-image nudged elastic bands (NEBs) ran towards the likeliest neighbouring minima. A saddle was sought at each hump, and any that converged was relaxed down both sides, until saddles, or NEBs with no hump, joined the two ends, or a few rounds had run. The lowest hops found are given, with each sort of end in turn. Rates are from harmonic transition-state theory with quantum modes and no thermal expansion, times Skodje and Truhlar's tunnelling factor for a parabolic barrier. A prefactor is one saddle's rate divided by exp(−barrier/kT), so it includes the zero-point energy, which the barrier leaves out. Every method's rate has r²SCAN's prefactor, in which any other mode within 15 cm⁻¹ of zero counts as 15. The modes are the whole cell's, at the lower cutoff. Structures and charges are r²SCAN's. In, Ga and Zn count as bonded to O within 2.65, 2.35 and 2.5 Å, and to H within 2.45, 2.2 and 2.25. A bond to O is broken or made if it passes that by 0.15 Å on both sides. Coordinates are in Å from the O, the vacant site, the H or the middle of two H.", "film's_making": "The film is modelled by 8 cubic, periodic and stoichiometric cells of 174 atoms, with no surface and no hydrogen of their own. A learned potential cooled each from a melt, at 10 K/ps from 1,900 to 700 K, at no pressure. r²SCAN relaxed the cells to zero pressure, though a cube keeps a shear stress of about 1 GPa, and aged them: it put a vacancy (neutral, and +2) or a proton at each O, or a hydride beside each metal atom, relaxed, undid that and relaxed again, and kept any form that was over 0.04 eV lower with no O–O or metal–metal bond. A wider search can still find lower ones. A sputtered or ALD film isn't made so, and its structure may differ.", "known_errors": "At 34 sites r²SCAN's search was repeated with twice the effort and another seed. Of their 50 lowest barriers, 37 stayed within 0.05 eV. The rest moved by a median of 24%, and three several-fold, mostly as the defect began in another form. At the full cutoff and with opposite finite differences, 12 hops' r²SCAN prefactors moved by 0.08 of a decade (root mean square; 20%), but the harmonic approximation itself wasn't tested. Converged again in cells eight times as large, in r²SCAN at the lower cutoff, 61 barriers moved by 0.10 eV (root mean square; 12% of their mean), and most where the defect rearranges the film widely. Nine more had saddles whose filled level lay over r²SCAN's conduction edge or within 0.3 eV of it, and at least four of those ionised. Even with their electrons kept at the defect, the nine fell by 25% on average (17% in HSE06 at those structures), and two by over 75%. At the same structures, 31 r²SCAN barriers differed in VASP by 0.05 eV (root mean square; 6%). Against the RPA at the same structures, 36 barriers of defects with H were on average 12% lower in r²SCAN, and 7 to 8% in HSE06 and DD-PBE0, while HISS's scattered by 12%. For 24 of bare vacancies, the root mean square difference was 5% in HSE06 and DD-PBE0, 10% in r²SCAN and 14% in HISS.", "lab_check": "We found no measured barrier or rate that is known to be this defect's, so these values are unchecked. Models of films' anneals and transistors' drift that were built on like calculations have missed their tests against measurements.", "cell": {"atoms": "In12 Ga48 Zn12 O102", "side_Å": 12.91, "film's_density_g/cm³": 5.53}, "site": "cell 1, site 158 (InGa2), an O that was chosen at random, apart from its cell's others", "charges": [{"charge": "+1", "start": {"vacant_O_site_in_the_perfect_film": {"its_metals_(and_how_many_O_each_has)": "Ga at 1.83 Å (4 O), Ga at 1.87 Å (5 O), In at 2.25 Å (6 O)", "Bader_charge_e": -1.32, "electron's_potential_energy_over_the_mean_at_O_eV": 0.14}, "hydrogen_is": "H on metal", "hydrogen": [{"nearest_O_Å": 2.694, "its_metals": "Ga at 1.58 Å (4 O)", "Bader_charge_e": -0.43}]}, "search": "36 relaxations at neighbouring places, 21 NEBs and 26 saddles", "hops": [{"hop": "from H on metal to a hydroxyl", "saddles_on_the_way": 2, "H_moves_Å": [2.48], "film's_change": {"furthest_move": "Ga by 1.56 Å", "move_over_0.5_Å": "1 Ga", "bonds_broken": "1 Ga–O and 1 Zn–O"}, "saddle": {"its_unstable_mode_moves_most": "H", "hydrogen": [{"nearest_O_Å": 1.457, "its_metals": "Ga at 1.82 Å (3 O)", "Bader_charge_e": 0.01}], "atoms_within_3.5_Å_of_the_moving_H_xyz": "H 0.00 0.00 0.00; O 0.13 -1.22 -0.79; Ga 1.00 1.49 0.31; Ga 1.14 -0.16 -2.09; O 1.28 1.67 -1.60; Ga -2.50 0.96 -0.15; Ga 1.70 -2.23 -0.20; O 2.62 -0.67 -0.91; O -2.77 -0.79 -0.65; O -0.68 -0.04 -2.90; Ga -1.66 -1.43 -2.06; O 2.26 1.09 1.67; O -2.58 0.37 1.75; O 1.92 -1.84 1.72; Ga 1.78 -0.32 2.70; O 0.08 -0.37 3.46", "imaginary_wavenumber_cm⁻¹": 1233}, "end": {"hydrogen_is": "a hydroxyl", "hydrogen": [{"nearest_O_Å": 0.969, "next_O_Å": 2.11, "between_those_O_Å": 2.78, "nearest_O's_metals": "Ga at 1.94 Å (5 O), Ga at 2.02 Å (5 O)", "Bader_charge_e": 0.6}], "trapped_electrons": {"of_the_highest_filled_level": "Ga with 3 O has 23% (and gains 0.77 e), Ga with 4 O has 16% (and gains 0.48 e)", "closest_of_those_metals": "Ga–Ga at 2.75 Å, against 3.46 in the perfect film"}}, "end_over_the_start_eV": {"r²SCAN": 0.13, "HSE06": 0.01, "DD-PBE0": 0.01, "HISS": 0.04, "HSE06, relaxed": 0.0}, "barrier_eV": {"r²SCAN": 1.44, "HSE06": 1.46, "DD-PBE0": 1.51, "HISS": 1.65, "HSE06, relaxed": 1.46}, "barrier's_range_across_methods": {"eV": 0.21, "percent_of_their_mean": 14}, "zero-point_change_eV": -0.05, "rates": {"100 °C": {"prefactor_THz": 310.0, "log10_of_the_rate_per_second": {"r²SCAN": -4.9, "HSE06": -5.2, "DD-PBE0": -5.9, "HISS": -7.8, "HSE06, relaxed": -5.3}, "range_in_decades": 2.9, "H's_rate_over_D's": 3.7}, "250 °C": {"prefactor_THz": 120.0, "log10_of_the_rate_per_second": {"r²SCAN": 0.2, "HSE06": 0.0, "DD-PBE0": -0.5, "HISS": -1.8, "HSE06, relaxed": 0.0}, "range_in_decades": 2.1, "H's_rate_over_D's": 2.2}, "400 °C": {"prefactor_THz": 85.0, "log10_of_the_rate_per_second": {"r²SCAN": 3.2, "HSE06": 3.0, "DD-PBE0": 2.6, "HISS": 1.6, "HSE06, relaxed": 3.0}, "range_in_decades": 1.6, "H's_rate_over_D's": 1.8}}}, {"hop": "H moves among the metals", "saddles_on_the_way": 1, "H_moves_Å": [2.72], "film's_change": {"furthest_move": "Ga by 1.50 Å", "move_over_0.5_Å": "1 Ga and 2 O", "bonds_broken": "1 Ga–O and 1 Zn–O", "bonds_made": "1 Ga–O and 1 Zn–O"}, "saddle": {"its_unstable_mode_moves_most": "H", "hydrogen": [{"nearest_O_Å": 2.432, "its_metals": "Ga at 1.70 Å (4 O)", "Bader_charge_e": -0.48}], "atoms_within_3.5_Å_of_the_moving_H_xyz": "H 0.00 0.00 0.00; Ga -0.42 -0.55 -1.55; Ga -1.52 -1.36 1.03; O -2.16 -0.89 -0.66; O 0.51 -2.22 -1.31; O 2.70 -0.65 -0.02; O 1.04 0.27 -2.57; Ga 2.46 0.58 -1.41; O -2.18 0.04 2.00; O 0.35 1.75 2.55; In -2.94 1.02 -0.40; O -1.73 1.52 -2.17; Ga 2.26 -2.39 -0.60", "imaginary_wavenumber_cm⁻¹": 248}, "end": {"hydrogen_is": "H on metal", "hydrogen": [{"nearest_O_Å": 2.627, "its_metals": "Ga at 1.58 Å (4 O)", "Bader_charge_e": -0.4}]}, "end_over_the_start_eV": {"r²SCAN": 1.15, "HSE06": 1.19, "DD-PBE0": 1.22, "HISS": 1.31, "HSE06, relaxed": 1.19}, "barrier_eV": {"r²SCAN": 1.56, "HSE06": 1.62, "DD-PBE0": 1.68, "HISS": 1.84, "HSE06, relaxed": 1.62}, "barrier's_range_across_methods": {"eV": 0.29, "percent_of_their_mean": 17}, "zero-point_change_eV": -0.07, "rates": {"100 °C": {"prefactor_THz": 160.0, "log10_of_the_rate_per_second": {"r²SCAN": -6.8, "HSE06": -7.7, "DD-PBE0": -8.5, "HISS": -10.7, "HSE06, relaxed": -7.6}, "range_in_decades": 3.9, "H's_rate_over_D's": 1.4}, "250 °C": {"prefactor_THz": 110.0, "log10_of_the_rate_per_second": {"r²SCAN": -1.0, "HSE06": -1.6, "DD-PBE0": -2.1, "HISS": -3.7, "HSE06, relaxed": -1.5}, "range_in_decades": 2.8, "H's_rate_over_D's": 1.3}, "400 °C": {"prefactor_THz": 92.0, "log10_of_the_rate_per_second": {"r²SCAN": 2.3, "HSE06": 1.8, "DD-PBE0": 1.4, "HISS": 0.2, "HSE06, relaxed": 1.9}, "range_in_decades": 2.1, "H's_rate_over_D's": 1.2}}}, {"hop": "from H on metal to a hydroxyl", "saddles_on_the_way": 4, "H_moves_Å": [3.76], "film's_change": {"furthest_move": "Ga by 1.65 Å", "move_over_0.5_Å": "2 Ga, 1 Zn and 1 O", "bonds_broken": "1 Ga–O and 1 Zn–O", "bonds_made": "1 Ga–O and 1 Zn–O"}, "saddle": {"its_unstable_mode_moves_most": "H", "hydrogen": [{"nearest_O_Å": 1.296, "next_O_Å": 2.54, "between_those_O_Å": 2.59, "nearest_O's_metals": "Ga at 1.91 Å (5 O), In at 2.07 Å (6 O), Ga at 2.15 Å (4 O)", "Bader_charge_e": 0.0}], "atoms_within_3.5_Å_of_the_moving_H_xyz": "H 0.00 0.00 0.00; O 0.64 0.42 1.05; Ga 1.66 -0.22 -0.73; Ga -1.39 -0.76 -1.08; In -0.56 -0.63 2.37; O -0.48 2.49 -0.04; O -1.92 -1.51 0.95; Ga 1.17 2.23 0.75; O -2.81 0.48 -0.48; Ga -2.12 1.91 0.51; O 2.49 1.46 -0.39; O 2.89 -0.96 0.44; O -1.99 0.98 2.17; O 1.86 -0.19 -2.59; O -1.74 0.08 -2.83; O 0.79 -2.21 2.50", "imaginary_wavenumber_cm⁻¹": 1354}, "end": {"hydrogen_is": "a hydroxyl", "hydrogen": [{"nearest_O_Å": 0.996, "next_O_Å": 1.66, "between_those_O_Å": 2.56, "nearest_O's_metals": "Ga at 2.03 Å (5 O), In at 2.16 Å (5 O), Ga at 2.32 Å (6 O)", "Bader_charge_e": 0.59}], "trapped_electrons": {"of_the_highest_filled_level": "Ga with 3 O has 22% (and gains 0.77 e), Ga with 4 O has 15% (and gains 0.46 e)", "closest_of_those_metals": "Ga–Ga at 2.67 Å, against 3.46 in the perfect film"}}, "end_over_the_start_eV": {"r²SCAN": 0.62, "HSE06": 0.54, "DD-PBE0": 0.58, "HISS": 0.7, "HSE06, relaxed": 0.54}, "barrier_eV": {"r²SCAN": 1.75, "HSE06": 1.79, "DD-PBE0": 1.87, "HISS": 2.07, "HSE06, relaxed": 1.79}, "barrier's_range_across_methods": {"eV": 0.33, "percent_of_their_mean": 18}, "zero-point_change_eV": -0.07, "rates": {"100 °C": {"prefactor_THz": 1100.0, "log10_of_the_rate_per_second": {"r²SCAN": -8.5, "HSE06": -9.1, "DD-PBE0": -10.2, "HISS": -12.9, "HSE06, relaxed": -9.1}, "range_in_decades": 4.4, "H's_rate_over_D's": 4.5}, "250 °C": {"prefactor_THz": 290.0, "log10_of_the_rate_per_second": {"r²SCAN": -2.3, "HSE06": -2.8, "DD-PBE0": -3.5, "HISS": -5.5, "HSE06, relaxed": -2.8}, "range_in_decades": 3.1, "H's_rate_over_D's": 2.2}, "400 °C": {"prefactor_THz": 190.0, "log10_of_the_rate_per_second": {"r²SCAN": 1.2, "HSE06": 0.9, "DD-PBE0": 0.3, "HISS": -1.2, "HSE06, relaxed": 0.9}, "range_in_decades": 2.4, "H's_rate_over_D's": 1.8}}}]}], "note_on_the_runs": "A run of rough relaxations has up to four, with the time of all and the steps of the longest.", "run_times": ["rough r²SCAN relaxations of a search, in our DFT code, 9 runs (174 atoms): 443 to 2,750 s each on 4 vCPUs (AMD EPYC, Intel Xeon).", "rough r²SCAN bands, with their saddles and descents, in our DFT code, 21 runs (174 atoms): 450 to 5,976 s each on 4 vCPUs (AMD EPYC, Intel Xeon).", "r²SCAN saddle search and single point, in our DFT code, 3 runs (174 atoms): 196 to 521 s each on 8 vCPUs (AMD EPYC, Intel Xeon).", "single points in HSE06, DD-PBE0, HISS, with the search for lower states, in our DFT code, 6 runs (174 atoms): 42 to 66 s each on one H100.", "HSE06 saddle search and single point, in our DFT code, 3 runs (174 atoms): 29 to 34 s each on one H100.", "r²SCAN relaxation and single point, in our DFT code, 3 runs (174 atoms): 171 to 208 s each on 8 vCPUs (AMD EPYC).", "HSE06 relaxation and single point, in our DFT code, 3 runs (174 atoms): 24 to 30 s each on one H100.", "the whole cell's rough r²SCAN force constants, by finite differences, in our DFT code, 4 runs (174 atoms): 197 to 233 s each on one H100."]}